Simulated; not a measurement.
{"property": "binding of a point defect to a dislocation", "host": "Ta", "host_structure": "bcc", "dislocation": "1/2⟨111⟩ edge dislocation", "burgers_vector": "1/2⟨111⟩, 2.84 Å long", "line": "⟨112⟩", "glide_plane": "{110}", "defect": "Os in place of Ta", "series": ["Substitutes for Ta, and its vacancy, at the 1/2⟨111⟩ edge dislocation in Ta, by defect", "Os in place of Ta at the dislocations of Ta, by dislocation", "Substitutional Os at the 1/2⟨111⟩ edge dislocation in bcc elements, by host"], "definition": "The defect's energy in the perfect crystal less that at its best place found at the core, each over the same cell without it, so that a positive value means attraction. The defect is defined by the atoms added and removed, and may take any shape.", "cell": "A periodic cell of 414 atoms, 8.0 Å long along the line, has two straight dislocations of opposite sign. Each lies 20 Å from the nearest other, and the cell was strained to cancel its mean normal stresses across the line, which leaves shear stresses of up to 0.3 GPa. One dislocation takes the defect.", "method": "Plane-wave PAW DFT in our DFT code, at 0 K, with no vibrations or spin–orbit coupling. Every run has a cutoff of 330 eV (the middle of its fade, and below the program's default for many elements), with our DFT code's larger frozen core for Ta, and Gaussian smearing of 0.25 eV. PBEsol relaxed the structures, at its own lattice. The values in r²SCAN and RPBE are single points on those, scaled to each one's own volume. Each supercell's energy follows our DFT code's search for lower electronic states, magnetic ones included. The reference is a perfect supercell of 216 atoms with the same length along the line. Forces are under 0.02 eV/Å, with the atoms over 11 Å across the line from the defect held, on a 1×1×2 k-mesh that is shifted by a quarter step. Half-shifted meshes of 2×2×8 and 3×3×8 in the two cells, run from the same moments with no new search, change PBEsol's binding by -0.01 eV, which is added to each method's value. They also decide between places within 0.08 eV.", "search": "At the core the learned potential PET-MAD made 47 relaxations, from unlike sites and from random leaps. DFT relaxed 5 structures: the lowest of those and some sites picked for their strain or bonding. The perfect crystal was searched likewise, with 1 in DFT.", "known_errors": "This kind of calculation narrowly missed its check against measurements. r²SCAN gave 9 of 13 bindings within a factor of 1.5 (median error 18%), while H in Al, N in Fe, O in Ta and Ag in Al were 36 to 70% too weak. Differences between like cases had 13 of 16 signs right, but a median error of 53%, where 50% was allowed. That covers only the hosts Al, Fe, Ni, Cu, Ag, Ta and W. In a test with embedded-atom potentials, this cell bound a vacancy 8% more strongly in W and 2% more strongly in Fe than a cell over twice as wide. In 5 DFT repeats, a line at least half as long again changed the binding by 0.015 eV (3%) on average. In 11 random cases, a search twice as wide and from another seed changed none by over 0.03 eV (3%). On nine bindings in Al, Cu, Mo and W, eight of them in smaller cells, r²SCAN in VASP differed by 0.012 eV (2%) on average, and by at most 0.035 eV (9%). On 27 in Al, Nb and Ta it differed by 0.029 eV (4%) on average, and most for Fe, whose moments differed too: by 0.12 eV (14%) in Ta, and by 0.23 eV in Nb, where our DFT code found no binding. In 58 tests of r²SCAN, PBEsol and RPBE on small cells, these settings gave forces within 0.5% of those at 600 eV with the default cores.", "binding_energy_eV": {"PBEsol": 0.08, "r²SCAN": 0.11, "RPBE": 0.14}, "agreement": "All find attraction. They span 0.06 eV, or 55% of their mean size.", "by_place": {"about": "PBEsol's binding at each unlike place that it relaxed, on the relaxations' mesh, plus the finer meshes' change of the best place's binding. So the other rows can be 0.1 eV off.", "columns": ["x from the core's middle (Å)", "y", "the clean site's volume (% over the crystal's)", "nearest atoms", "binding (eV)"], "rows": [[-1.8, -0.8, -3.3, "9 Ta at 2.52–3.12 Å", 0.08], [-0.9, -0.8, -3.2, "9 Ta at 2.51–3.08 Å", 0.07], [0.0, -3.1, -3.8, "12 Ta at 2.65–3.24 Å", 0.07], [-14.5, 0.0, -0.3, "14 Ta at 2.77–3.30 Å", 0.02, "between the dislocations"], [0.5, 1.9, 11.5, "10 Ta at 2.64–3.29 Å", -0.88]]}, "structures_in_PBEsol": {"about": "Of the main states. Atoms are given in Å from the guest, with z along the line, and at the core y normal to {110}. The crystal's nearest neighbours are 2.84 Å apart. A Löwdin charge depends on its basis, and suits only a comparison of the two places.", "clean_core": {"atoms_unlike_the_crystal's_by_common_neighbour_analysis_in_8.04_ang_of_line": {"other": 13}}, "at_the_core": {"ang_from_the_core's_middle": 1.9, "side": "the extra half-plane's (compressed)", "clean_site's_Voronoi_volume_percent_over_the_crystal's": -3.3, "nearest_atoms": "9 Ta at 2.52–3.12 Å", "ang_off_its_site": 0.11, "host_atoms_that_moved_over_0.3_bonds": 0, "Lowdin_charge_e": 0.25, "moment_added_to_the_cell_muB": 0.0, "atoms": ["Os 0.00 0.00 0.00", "Ta 2.51 0.10 0.20", "Ta -2.53 0.31 0.04", "Ta 0.83 -2.27 -1.22", "Ta -0.83 0.13 -2.65", "Ta -0.95 -2.20 1.41", "Ta 0.07 2.44 1.34", "Ta 0.87 0.04 2.69", "Ta -0.94 2.55 -1.28", "Ta 1.75 0.11 -2.58", "Ta -1.88 -2.19 -1.26", "Ta -1.71 0.25 2.69", "Ta 1.75 -2.33 1.46", "Ta 2.34 2.53 -1.21"]}, "in_the_perfect_crystal": {"nearest_atoms": "14 Ta at 2.78–3.30 Å", "ang_off_its_site": 0.0, "host_atoms_that_moved_over_0.3_bonds": 0, "Lowdin_charge_e": 0.25, "moment_added_to_the_cell_muB": 0.0, "atoms": ["Os 0.00 0.00 0.00", "Ta 0.93 -2.27 -1.31", "Ta -2.78 0.00 0.00", "Ta -0.93 2.27 1.32", "Ta 2.78 0.00 0.00", "Ta -0.93 -2.27 1.32", "Ta 0.93 2.27 -1.32", "Ta -0.93 0.00 -2.63", "Ta 0.93 0.00 2.64", "Ta -1.90 -2.33 -1.35", "Ta 1.90 2.33 1.35", "Ta -1.90 2.33 -1.35", "Ta 1.90 -2.33 1.35", "Ta -1.89 0.00 2.70", "Ta 1.90 0.00 -2.70"]}}, "run_times": ["PBEsol relaxation of the host alone in the dipole's cell, with a search for lower electronic states, in our DFT code (414 atoms): 88 s on one H200.", "a search of a defect's sites and shapes, with the learned potential PET-MAD, 2 runs (216 to 414 atoms): 90 to 136 s each on 16 vCPUs (AMD EPYC).", "PBEsol relaxation of the defect in the dipole's cell, with a search for lower electronic states, in our DFT code, 5 runs (414 atoms): 83 to 87 s each on one H100.", "PBEsol single point of the host alone in the dipole's cell, on a finer mesh, in our DFT code (414 atoms): 34 s on one H100.", "PBEsol single point of the defect in the dipole's cell, on a finer mesh, in our DFT code, 3 runs (414 atoms): 31 to 35 s each on one H100.", "r²SCAN single point of the defect in the dipole's cell, with a search for lower electronic states, in our DFT code (414 atoms): 122 s on one H100.", "r²SCAN single point of the host alone in the dipole's cell, with a search for lower electronic states, in our DFT code (414 atoms): 118 s on one H100.", "RPBE single point of the defect in the dipole's cell, with a search for lower electronic states, in our DFT code (414 atoms): 67 s on one H100.", "RPBE single point of the host alone in the dipole's cell, with a search for lower electronic states, in our DFT code (414 atoms): 64 s on one H200.", "PBEsol relaxation of the host alone in the perfect supercell, with a search for lower electronic states, in our DFT code (216 atoms): 687 s on 16 vCPUs (AMD EPYC).", "PBEsol relaxation of the defect in the perfect supercell, with a search for lower electronic states, in our DFT code (216 atoms): 28 s on one H100.", "PBEsol single point of the host alone in the perfect supercell, on a finer mesh, in our DFT code (216 atoms): 20 s on one H200.", "PBEsol single point of the defect in the perfect supercell, on a finer mesh, in our DFT code (216 atoms): 20 s on one H100.", "r²SCAN single point of the defect in the perfect supercell, with a search for lower electronic states, in our DFT code (216 atoms): 41 s on one H100.", "r²SCAN single point of the host alone in the perfect supercell, with a search for lower electronic states, in our DFT code (216 atoms): 1,145 s on 16 vCPUs (AMD EPYC).", "RPBE single point of the defect in the perfect supercell, with a search for lower electronic states, in our DFT code (216 atoms): 26 s on one H100.", "RPBE single point of the host alone in the perfect supercell, with a search for lower electronic states, in our DFT code (216 atoms): 814 s on 16 vCPUs (AMD EPYC)."]}